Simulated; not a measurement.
{"formula": "CsAt2", "space_group": "I4/mmm", "property": "relaxed structure and formation energy", "method": {"name": "r²SCAN+rVV10", "program": "our DFT code", "known_error": "On compounds with a large volume per atom in our tests, it missed measured formation enthalpies by 0.06 eV per atom and volumes by 1.7% on average."}, "notes": ["A learned potential took the relaxation's first steps, and DFT finished it. No distortion of lower symmetry was looked for, except any that an order of spins or orbitals brings, so the crystal may be unstable against one.", "The values with spin–orbit coupling rest on a further run, with no atom moved. All the others leave it out. In our tests on six compounds, our DFT code and VASP differed by 0.01 eV per atom on average in the coupling's effect on the formation energy.", "The hull is built from a list of measured and predicted phases of these elements, in the same method. Most of those were relaxed by a learned potential and then loosely by DFT, which in a few left the potential's cell as it was.", "A label such as At1 counts that element's sites, in the structure's order.", "Nearly all the compounds of At from which the hull is built are copies of like elements' compounds, so a missing competing phase is likelier than usual.", "Spin–orbit coupling, left out unless a result names it, is strong in At. In our r²SCAN tests it raised four astatides' formation energies by 0.2 eV per At atom, lowered KAtF₄'s by as much, and narrowed the astatides' gaps by up to 0.9 eV.", "Astatine has no stable isotope, so this crystal is radioactive.", "The gap in r²SCAN+rVV10 is typically 20 to 30% too narrow, by our tests.", "With spin–orbit coupling a gap in r²SCAN+rVV10 is usually too narrow, so it needn't be nearer the real one than the gap without."], "values": {"formation_energy_eV_per_atom": -1.069, "energy_above_hull_meV_per_atom": 33, "band_gap_eV": 1.49, "gap_is_direct": false, "least_direct_gap_eV": 1.57, "density_g_per_cm3": 5.54, "volume_Å3_per_atom": 55.28, "magnetic_order": "none", "formation_energy_with_spin_orbit_eV_per_atom": -0.979, "band_gap_with_spin_orbit_eV": 0.99, "least_direct_gap_with_spin_orbit_eV": 0.99, "dimensions_of_bonding": 3, "is_polar": false, "nearest_neighbours_Å": {"At–At": 3.07, "Cs–At": 3.9}, "neighbours": {"Cs": "9 At (4 at 3.90, 1 at 4.04 and 4 at 4.16 Å)", "At1": "1 At at 3.39 Å and 5 Cs (4 at 3.90 and 1 at 4.04 Å)", "At2": "2 At at 3.07 and 3.39 Å (180° apart) and 4 Cs at 4.16 Å"}, "lowest_mixture_of_other_formulas": [{"formula": "CsAt3", "space_group": "Pnma", "share_of_atoms": 0.667, "formation_energy_eV_per_atom": -0.846, "structure_is_by_analogy": true}, {"formula": "CsAt", "space_group": "Pm-3m", "share_of_atoms": 0.333, "formation_energy_eV_per_atom": -1.614, "structure_is_by_analogy": true}], "energy_above_that_mixture_meV_per_atom": 33}, "structure": {"cell": {"a": 5.148, "c": 25.026}, "sites": [["Cs", "4e", 0, 0, 0.1415], ["At", "4e", 0, 0, 0.3031], ["At", "4e", 0, 0, 0.4386]], "relaxed_in": "r²SCAN+rVV10", "before_relaxation": {"source": "a guess, made by putting other elements into another crystal's structure, with its cell estimated from like compounds, by learned potentials and a fit to DFT's volumes", "space_group": "P-1", "cell": {"a": 5.343, "b": 5.346, "c": 12.82, "alpha": 102, "beta": 98.69, "gamma": 90.07}, "sites": [["Cs", "2i", 0.1388, 0.1305, 0.2654], ["At", "2i", 0.3093, 0.3074, 0.6119], ["At", "2i", 0.4309, 0.4405, 0.8805]]}}, "notes_on_the_results": {"notes": ["The crystal's relaxation began in space group P-1 with 6 atoms in the primitive cell, and ended within 0.03 Å of the higher symmetry of space group I4/mmm.", "The formation energy is relative to bcc Cs and solid At₂ (a calculated form, as the solid has never been made).", "Another structure of this formula, one built by analogy with a form of CsBr₂, in space group P-1, lies 1 meV per atom above the crystal, which counts as a tie, and its volume is about 2% larger.", "No moments survive from a start with parallel spins.", "The band gap is indirect, from a point near k = (0.27, 0.01, 0.99) to the zone-boundary point k = (0, 0, 1). The least direct gap lies at the zone-boundary point k = (0, 0, 1). Here k is in the reciprocal axes of the conventional cell."]}, "run_times": {"relaxation_and_ground_state": ["The learned potential PET-MAD, first guess at the structure, which DFT may not use (6 atoms): 10 s on 4 vCPUs (AMD EPYC).", "Our DFT code, r²SCAN+rVV10 single point, 2 runs (6 atoms): 39 s (24 k-points) and 2.4 min (32 k-points, spin-polarised) on 4 vCPUs (Intel Xeon).", "Our DFT code, r²SCAN+rVV10 relaxation, unconverged (6 atoms, 32 k-points, 31 steps): 5.8 min on 16 vCPUs (Intel Xeon).", "Our DFT code, r²SCAN+rVV10 relaxation, 2 runs (6 atoms): 9 s (32 k-points, 2 steps) and 7.2 min (147 k-points, 24 steps) on 16 vCPUs.", "Our DFT code, r²SCAN+rVV10 single point with band energies (6 atoms, 32 k-points, bands at 135 k-points): 11 s on 16 vCPUs (AMD EPYC).", "Our DFT code, r²SCAN+rVV10 single point with band energies, 2 runs (6 atoms, 32 k-points): 26 s (bands at 15 k-points) and 40 s (bands at 52 k-points) on 4 vCPUs (Intel Xeon).", "Our DFT code, r²SCAN+rVV10+SOC single point with band energies, 2 runs (6 atoms, 24 k-points): 54 s (bands at 14 k-points) and 5.5 min (with a search for the band edges over many further k-points) on 16 vCPUs (Intel Xeon).", "Together these used 5.6 vCPU-hours."]}}